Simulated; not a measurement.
{"title": "Diffusion of Br through θ-TaN, as an interstitial", "series": ["Br in conducting nitrides, between the sites", "Light impurities in θ-TaN, between the sites"], "method": "Plane-wave PAW DFT in VASP 6.6.1, in a neutral periodic cell of the ideal crystal, of fixed size, with no spin–orbit coupling. The supercells have no spin, though PBEsol tested the guest's main structures for a moment. The learned potentials PET-OMat-S 1.0 and PET-MAD-S 1.6 proposed structures and shaped the optimiser's steps, and give none of the values. r²SCAN relaxed them with quicker settings: a coarse 2×2×2 k-mesh, a smearing of 0.2 eV, a cutoff of 400 eV, and softer PAW datasets, some with fewer semicore shells. Those also gave the guest's force constants, by central differences with the host held still. Its final energies are single points at 500 eV, with the recommended or harder datasets, on a 5×5×5 mesh in the coarse mesh's density (Harris's energy), extrapolated from a smearing of 0.1 eV to none. For those each structure was given any symmetry that it had within 0.1 Å, and stretched to those datasets' lattice, which was relaxed at 800 eV. r²SCAN+rVV10, PBEsol and RPBE gave single points at those structures on the coarse mesh, stretched to each one's own lattice (for r²SCAN+rVV10 only to first order, by the pressure), and take r²SCAN's correction for the mesh and its force constants. Each relaxed its own gases and elements.", "search": "Between them the potentials found 42 forms and tried 312 paths. r²SCAN's runs on those that could matter numbered 118 for single points, 5 for relaxations and 17 for searches for saddles. Each new saddle that converged was followed down to its ends. Twenty random cases were searched again, harder and from another seed but with the same potentials. They gave no path that was over 0.02 eV (1%) lower. The guest may push out a host atom that stays near, but the crystal has no other defect. In a real film, grain boundaries are often much faster than the lattice.", "definitions": "A migration barrier is the highest saddle of the lowest path found on which the guest can travel without end in those directions, over its lowest form. Directions are on the conventional cell's three axes. The diffusivity is a lone interstitial's, from harmonic transition-state theory for each hop found, summed over the crystal's network of them. It counts only the guest's own vibrations, and leaves out the host's, tunnelling, recrossing, expansion, melting and changes of phase. The theory fails where a barrier is under a few kT, and an error of 0.1 eV is 0.75 decades at 400 °C. The activation energy and D₀ are those of the tangent to ln D against 1/kT. The permeability is the interstitials' steady flux times a film's thickness, with 1 bar of each named gas on one side and no guest on the other. It assumes a dilute solution, surfaces in equilibrium with the gases, and that no compound of the guest forms, so under a reactive gas it's only a coefficient, to be scaled down to the guest's real activity. A relaxation volume is the defect's swelling of the crystal at a fixed shape: the rise in the cell's pressure times its volume, over the bulk modulus for an even scaling of the perfect crystal. A free crystal's can differ much where the crystal is anisotropic or its atoms shift under pressure, and a small one even in sign. The strain energy is roughly what the even swelling would release, and hasn't been taken off.", "known_errors": "We found no sound measurement for this sort of guest and host, so these values are unchecked. In tests, a still finer mesh moved barriers by up to 0.04 eV (3%) in eight cases, harder datasets at 600 eV by up to 0.01 eV (1%) in six, and a self-consistent density by as much in five. The fine mesh's own correction can be 0.2 eV (about 10%), so the path that the coarse one chose may not be quite the lowest. The cell's size wasn't tested. Relaxation volumes come from the coarse mesh, and were up to 12% off for five interstitials, and probably about 20% for copper's vacancy, though one doubtful test gave 50%. A hop that seemed to lie well under the highest had only one single point, which can miss its top.", "doubts": ["Some of these results are doubtful; see the notes after them."], "host": {"name": "θ-TaN", "structure": "WC type", "space_group": "P-6m2 (187)", "r²SCAN lattice constants, Å": [2.94, 2.94, 2.888], "r²SCAN bulk modulus, under a uniform stretch with no relaxation, GPa": 361, "supercell": "128 sites, about 12 Å or more from their images", "formation energy, eV per atom": {"r²SCAN": -1.31, "r²SCAN+rVV10": -1.39, "PBEsol": -1.33, "RPBE": -0.95}, "r²SCAN mean Bader charges, e": {"Ta": 1.62, "N": -1.62}}, "traps": "In r²SCAN, the N vacancy binds this guest by 8.54 eV. In r²SCAN, the Ta vacancy binds this guest by 7.28 eV. With vacancies in equilibrium, r²SCAN has at most about 10^-27 of the guests as interstitials at 400 °C. So a measured diffusivity would be that much lower, unless the guest moves faster with vacancies, which wasn't calculated. Such traps lower the effective diffusivity, but not the steady permeation by interstitials.", "values": {"migration barrier along [0 0 1], eV": {"static": {"r²SCAN": 5.43, "r²SCAN+rVV10": 5.45, "PBEsol": 5.26, "RPBE": 4.85}, "with zero-point energies": {"r²SCAN": 5.41, "r²SCAN+rVV10": 5.43, "PBEsol": 5.25, "RPBE": 4.83}}, "migration barrier in all three dimensions, eV": {"static": {"r²SCAN": 6.02, "r²SCAN+rVV10": 6.07, "PBEsol": 5.63, "RPBE": 5.35}, "with zero-point energies": {"r²SCAN": 6.0, "r²SCAN+rVV10": 6.06, "PBEsol": 5.62, "RPBE": 5.33}}, "agreement": "r²SCAN, r²SCAN+rVV10, PBEsol and RPBE put the lowest static barrier from 4.85 to 5.45 eV, a spread of 11% of r²SCAN's value.", "directions": "At its barrier, travel in all three dimensions is by separate channels or layers that run different ways, and one guest keeps to one of them. They meet 6.16 eV over the lowest form, in r²SCAN with the quicker settings.", "diffusivity in the fastest direction": {"direction, in r²SCAN at 400 °C": "along [0 0 1]", "log₁₀ D, with D in m²/s": {"100 °C": {"r²SCAN": -79.5, "r²SCAN+rVV10": -79.9, "PBEsol": -78.2, "RPBE": -72.2}, "400 °C": {"r²SCAN": -47.0, "r²SCAN+rVV10": -47.3, "PBEsol": -46.5, "RPBE": -43.3}, "800 °C": {"r²SCAN": -32.1, "r²SCAN+rVV10": -32.4, "PBEsol": -31.9, "RPBE": -29.8}}, "activation energy at 400 °C, eV": {"r²SCAN": 5.37, "r²SCAN+rVV10": 5.38, "PBEsol": 5.26, "RPBE": 4.81}, "log₁₀ D₀ at 400 °C, with D₀ in m²/s": {"r²SCAN": -6.8, "r²SCAN+rVV10": -7.1, "PBEsol": -7.2, "RPBE": -7.2}}, "diffusivity in the slowest direction": {"direction, in r²SCAN at 400 °C": "within the (0 0 1) plane", "log₁₀ D, with D in m²/s": {"100 °C": {"r²SCAN": -88.0, "r²SCAN+rVV10": -88.7, "PBEsol": -82.8, "RPBE": -79.0}, "400 °C": {"r²SCAN": -51.8, "r²SCAN+rVV10": -52.2, "PBEsol": -48.9, "RPBE": -46.8}, "800 °C": {"r²SCAN": -35.0, "r²SCAN+rVV10": -35.2, "PBEsol": -33.2, "RPBE": -31.8}}, "activation energy at 400 °C, eV": {"r²SCAN": 6.02, "r²SCAN+rVV10": 6.07, "PBEsol": 5.63, "RPBE": 5.35}, "log₁₀ D₀ at 400 °C, with D₀ in m²/s": {"r²SCAN": -6.7, "r²SCAN+rVV10": -6.7, "PBEsol": -6.7, "RPBE": -6.7}}, "log₁₀ of the permeability in the fastest direction, in atoms m⁻¹ s⁻¹": {"under Br₂": {"100 °C": {"r²SCAN": -215.3, "r²SCAN+rVV10": -214.3, "PBEsol": -208.2, "RPBE": -205.0}, "400 °C": {"r²SCAN": -111.6, "r²SCAN+rVV10": -111.2, "PBEsol": -107.9, "RPBE": -106.2}, "800 °C": {"r²SCAN": -63.6, "r²SCAN+rVV10": -63.4, "PBEsol": -61.4, "RPBE": -60.3}}, "under HBr and H₂": {"100 °C": {"r²SCAN": -223.0, "r²SCAN+rVV10": -221.9, "PBEsol": -215.7, "RPBE": -211.8}, "400 °C": {"r²SCAN": -116.0, "r²SCAN+rVV10": -115.6, "PBEsol": -112.3, "RPBE": -110.1}, "800 °C": {"r²SCAN": -66.5, "r²SCAN+rVV10": -66.3, "PBEsol": -64.3, "RPBE": -62.9}}}}, "the lowest form, in r²SCAN": {"form": "The guest is on a site of N, 0.1 Å from its centre. An atom of N (2.3 Å from the guest) lies off the sites, or shares one.", "guest's nearest atoms' distances, Å": {"N": [2.31, 2.88, 2.9, 2.9, 2.99, 2.99], "Ta": [2.32, 2.38, 2.39, 2.39, 2.5, 2.5]}, "guest's Bader charge, e": -0.75, "guest's Bader volume, Å³": 14.5, "quanta of the guest's vibrations, meV": [37, 42, 43], "relaxation volume, Å³": 24.4, "strain energy of the fixed cell, eV": 0.48, "atoms around the guest (x y z from it, Å)": "N 0.00 1.74 -1.53; Ta 0.00 -1.77 1.50; Ta 0.00 -1.74 -1.62; Ta -1.59 1.01 1.48; Ta 1.59 1.01 1.48; Ta -1.70 0.95 -1.58; Ta 1.70 0.95 -1.58; N 0.00 0.08 2.88; N -1.47 -2.50 -0.06; N 1.47 -2.50 -0.06; N -2.99 0.09 -0.04; N 2.99 0.09 -0.04; N 0.00 -0.06 -3.09; N 1.59 2.69 0.05; N -1.59 2.69 0.05"}, "the highest saddle for travel along [0 0 1], in r²SCAN": {"on a hop in which": "the guest moves 1.25 Å", "form": "The guest lies 1.62 Å from the nearest site, which is one of N.", "guest's nearest atoms' distances, Å": {"N": [2.12, 2.17, 2.17], "Ta": [2.34, 2.34, 2.38, 2.41, 2.41, 2.42]}, "guest's Bader charge, e": -0.71, "guest's Bader volume, Å³": 12.8, "quanta of the guest's vibrations across the path, meV": [46, 49], "relaxation volume, Å³": 26.0, "strain energy of the fixed cell, eV": 0.55, "atoms around the guest (x y z from it, Å)": "N -1.80 1.04 -0.41; N 1.94 0.97 0.09; N 0.13 -2.16 0.09; Ta -1.48 -1.12 1.42; Ta 0.23 1.84 1.42; Ta 1.67 -0.96 1.39; Ta -1.60 -0.85 -1.59; Ta -0.07 1.81 -1.59; Ta 1.63 -0.94 -1.52; N -1.38 0.80 2.78; N 1.60 0.82 2.83; N 0.09 -1.79 2.83; N -2.90 -1.77 -0.09; N 0.08 3.39 -0.09; N 1.53 0.82 -2.94; N 0.06 -1.74 -2.94; N -1.46 0.84 -3.03"}, "the highest saddle for travel in all three dimensions, in r²SCAN": {"on a hop in which": "an atom of N moves 1.75 Å and the guest moves 1.49 Å", "form": "The guest lies 1.2 Å from the nearest site, which is one of N. Sites with no atom of their own within 0.7 Å: N (1.2 Å from the guest), Ta (1.2 Å from the guest). An atom of N (2.2 Å from the guest) lies off the sites, or shares one. An atom of Ta (2.3 Å from the guest) lies off the sites, or shares one.", "guest's nearest atoms' distances, Å": {"N": [2.19, 2.3, 2.69, 2.76, 2.77], "Ta": [2.28, 2.36, 2.39, 2.73, 2.8]}, "guest's Bader charge, e": -0.51, "guest's Bader volume, Å³": 14.5, "quanta of the guest's vibrations across the path, meV": [40, 45], "relaxation volume, Å³": 28.7, "strain energy of the fixed cell, eV": 0.67, "atoms around the guest (x y z from it, Å)": "N -1.44 -1.38 0.90; Ta 1.36 -0.23 -1.81; N 1.00 1.93 0.77; Ta 1.05 0.07 2.11; Ta -2.23 -0.11 -0.86; N -0.67 -0.90 -2.45; Ta -0.55 2.54 -0.84; N 2.51 -0.91 0.72; N -2.09 1.70 0.63; Ta -0.59 -2.59 -0.88; Ta -2.10 0.06 2.09; N 0.85 1.77 -2.38; Ta -0.56 2.57 2.06; Ta -0.52 -2.65 2.07; N -2.06 1.66 -2.28"}, "path": {"about": "These hops can be repeated without end, with any steps between forms that differ by under 0.35 Å, which are taken to have no barrier and aren't listed. Energies here are r²SCAN's with the quicker settings, which can be 0.1 eV or more off, over form A, which is the lowest. A form with no energy wasn't fully relaxed in DFT, and its shape may be a learned potential's. A is in none of these hops, so the barrier includes their forms' height over it, and reaching them from A may cost more.", "forms": {"A": {"energy, eV": 0.0, "form": "The guest is on a site of N, 0.1 Å from its centre. An atom of N (2.3 Å from the guest) lies off the sites, or shares one.", "guest's nearest atoms' distances, Å": {"N": [2.31, 2.88, 2.9, 2.9, 2.99, 2.99], "Ta": [2.32, 2.38, 2.39, 2.39, 2.5, 2.5]}}, "B": {"energy, eV": 4.61, "form": "The guest lies 1.81 Å from the nearest site, which is one of N.", "guest's nearest atoms' distances, Å": {"N": [2.2, 2.2, 2.2], "Ta": [2.23, 2.23, 2.23, 2.7, 2.7, 2.7]}}}, "hops": [{"from": "B", "to": "B", "in which": "the guest moves 1.64 Å", "top, eV": 5.25}, {"from": "B", "to": "B", "in which": "the guest moves 1.25 Å", "top, eV": 5.45}]}, "notes_on_the_results": {"doubts": ["The fixed cell holds 0.48 eV of strain with the lowest interstitial, and in a larger one its energy would probably be lower by half of that or more.", "The fixed cell holds 0.55 eV of strain with the highest saddle, and in a larger one its energy would probably be lower by half of that or more.", "The fixed cell holds 0.67 eV of strain with the highest saddle of a further direction, and in a larger one its energy would probably be lower by half of that or more.", "So high a barrier has many rival paths, and may be too high."]}, "run_times": ["a perfect crystal, relaxed in r²SCAN in VASP, 3 runs (1 to 2 atoms): 60 to 240 s each on 32 vCPUs (AMD EPYC, Intel Xeon).", "a perfect crystal, relaxed in PBEsol in VASP, 2 runs (1 to 2 atoms): 65 to 66 s each on 32 vCPUs (AMD EPYC, Intel Xeon).", "a perfect crystal, relaxed in RPBE in VASP, 2 runs (1 to 2 atoms): 53 to 106 s each on 32 vCPUs (AMD EPYC).", "a perfect crystal, relaxed in r²SCAN+rVV10 in VASP, 2 runs (1 to 2 atoms): 73 to 127 s each on 32 vCPUs (AMD EPYC).", "a reference gas, relaxed in r²SCAN in VASP, with its vibrations, 4 runs (2 atoms): 171 to 351 s each on 16 vCPUs (AMD EPYC).", "a reference gas, relaxed in PBEsol in VASP, with its vibrations, 4 runs (2 atoms): 78 to 195 s each on 16 vCPUs (AMD EPYC).", "a reference gas, relaxed in RPBE in VASP, with its vibrations, 4 runs (2 atoms): 80 to 185 s each on 16 vCPUs (AMD EPYC).", "a reference gas, relaxed in r²SCAN+rVV10 in VASP, with its vibrations, 4 runs (2 atoms): 389 to 1,448 s each on 16 vCPUs (AMD EPYC).", "single points in r²SCAN and r²SCAN+rVV10 in VASP, with Bader charges by critic2, and r²SCAN's levels on the fine mesh, 8 runs (128 to 129 atoms): 2,767 to 10,788 s each on 32 vCPUs (AMD EPYC, Intel Xeon).", "a PBEsol single point in VASP, on the coarse mesh, 8 runs (128 to 129 atoms): 711 to 991 s each on 16 vCPUs (AMD EPYC, Intel Xeon).", "a RPBE single point in VASP, on the coarse mesh, 8 runs (128 to 129 atoms): 852 to 1,406 s each on 16 vCPUs (AMD EPYC).", "a search for forms and paths with the learned potential PET-OMat-S 1.0, which only proposes structures (129 atoms): 3,092 s on 8 vCPUs (AMD EPYC).", "a search for forms and paths with the learned potential PET-MAD-S 1.6, which only proposes structures (129 atoms): 4,810 s on 8 vCPUs (AMD EPYC).", "the choice of the next runs, with any further paths from the learned potential PET-OMat-S 1.0, 27 runs: 2 to 119 s each on 4 vCPUs (AMD EPYC, Intel Xeon).", "a r²SCAN single point in VASP, to screen a proposed structure, 118 runs (129 atoms): 430 to 3,370 s each on 16 vCPUs (AMD EPYC, Intel Xeon).", "a r²SCAN relaxation in VASP, with the guest's force constants, 5 runs (129 atoms): 1,563 to 4,485 s each on 32 vCPUs (AMD EPYC, Intel Xeon).", "a r²SCAN search for a saddle in VASP, with the guest's force constants and a descent to its ends, 12 runs (129 atoms): 1,708 to 9,230 s each on 32 vCPUs (AMD EPYC, Intel Xeon).", "a r²SCAN search for a saddle in VASP, from an elastic band, with the guest's force constants and a descent to its ends, 5 runs (129 atoms): 5,010 to 18,744 s each on 32 vCPUs (AMD EPYC, Intel Xeon).", "PBEsol single points in VASP, with and without spin, 2 runs (129 atoms): 1,655 to 2,706 s each on 16 vCPUs (AMD EPYC)."]}